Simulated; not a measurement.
{"formula": "Sr3Pd7Si2", "space_group": "R-3m", "property": "plasma frequency and Fermi velocity", "method": {"name": "r²SCAN", "program": "The DFT code and BoltzTraP2 26.3.1", "known_error": "In our tests on 28 metals, its plasma frequencies missed the measured ones by 13% in the median and were mostly too high, most of all in the magnets Fe and FeSn, at 1.7 and 2.6 times the measured."}, "notes": ["BoltzTraP2 interpolated the bands from 1887 irreducible k-points. The sums over the Fermi surface are at 300 K, without spin–orbit coupling. The plasma frequency is Drude's, unscreened. All electrons are taken to have one mean free path λ, which isn't calculated. Correlations that make electrons heavier are left out."], "values": {"plasma_frequency_eV": 3.29, "rms_fermi_velocity_1e5_m_per_s": 4.51, "resistivity_times_mean_free_path_1e-16_ohm_m2": 21.8, "lowest_plasma_frequency_eV": 2.8, "highest_plasma_frequency_eV": 4.11, "resistivity_times_mean_free_path_along_best_axis_1e-16_ohm_m2": 15.7, "resistivity_times_mean_free_path_along_worst_axis_1e-16_ohm_m2": 27.1}, "structure": {"cell": {"a": 5.74, "c": 24.381}, "sites": [["Sr", "3a", 0, 0, 0], ["Sr", "6c", 0, 0, 0.1424], ["Pd", "3b", 0, 0, 0.5], ["Pd", "18h", 0.1652, 0.8348, 0.4047], ["Si", "6c", 0, 0, 0.3318]], "relaxed_in": "r²SCAN", "starting_structure": "a guess, made by putting other elements into another crystal's structure, and relaxing or resizing it with learned potentials"}, "ground_state": {"method": "r²SCAN", "program": "dft", "energy_above_hull_meV_per_atom": 5, "magnetic_order": "none"}, "notes_on_the_results": {"notes": ["The plasma frequency is 2.80 eV in the ab plane and 4.11 along c, with a root mean square of 3.29. On their own k-mesh, these sums have 0.39 states per eV and atom at the Fermi level.", "The resistivity times λ is 27.1 × 10⁻¹⁶ Ω m² in the ab plane and 15.7 along c, with a harmonic mean of 21.8."]}, "run_times": {"this_property": ["r²SCAN single point with band energies (12 atoms, 196 k-points, bands at 40 k-points): 24 s on 4 vCPUs (AMD EPYC).", "r²SCAN single point with band energies, 7 runs (12 atoms, 196 k-points): from 15 s (bands at 133 k-points) to 34 s (bands at 943 k-points) on 16 vCPUs, summing to 3.0 min.", "BoltzTraP2, band interpolation and Boltzmann transport, 4 runs (12 atoms, 6 bands): from 4 s (40 irreducible k-points) to 24 s (1,887 irreducible k-points) on 4 vCPUs (AMD EPYC), summing to 40 s.", "Together these used 53 vCPU-minutes."]}}